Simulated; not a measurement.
{"material": "I4/mcm Zr₂Ni(101) on Pnma LaBO₃(101)", "family": "metals on semiconductors and insulators", "design": {"substrate": "LaBO3", "film": "Zr2Ni", "fit": 1}, "method": "One abrupt interface between two stoichiometric slabs in vacuum, at 0 K, with the film strained to the substrate. Indices are on the axes of each space group's standard setting. Each crystal was relaxed beforehand in r²SCAN+rVV10 in VASP. The learned potential PET-MAD ranked its faces and endings, and with D3 chose the arrangement, and but for magnetic metals and some other magnets set the film's thinning and inner displacements and each slab's far face, which DFT holds as they are. r²SCAN+rVV10 in our DFT code (PAW, 480 eV, dipole correction) relaxed up to 6 Å on each side of the interface, and the same atoms of each slab alone, for up to three pairs of endings. The values are those of the pair with the highest work of separation less the cost of its two cuts, which is the potential's less what the bare slabs gain in DFT. Band edges are those of the unstrained bulk crystals in HSE06, plus any spin–orbit shift from r²SCAN in VASP, lined up by the atoms' potentials in each slab's middle, and followed to the interface along any field there.", "check_against_measurements": {"summary": "The barriers were compared with published measurements on 249 pairs, whatever face was measured and with a pair's two barriers related by its measured gap, and were 0.45 eV off for electrons and 0.53 for holes (root mean square), with the largest misses on wide gaps. Their differences between two substrates under one metal beat predicting none, though for electrons only narrowly without the gaps of over 5 eV, but those between two metals on one substrate didn't: they were 0.44 eV off against 0.38, though 70% of those measured at 0.2 eV or more had the right sign. The works were compared with those of 62 pairs, mostly from liquid drops on ceramics or glass and then raised by 28% (the median by which the solid metals' calculated surface energies exceed their liquids' measured surface tensions), and were 0.76 J/m² too high on average, most of all on nitrides, SiC and diamond, and their differences were worse than predicting none (1.04 against 0.54 J/m²). The dipole is unchecked. Where two metals' barriers were calculated to differ by 0.65 eV or more, the measured difference was typically a third of that, so a ranking of metals is the calculation's, and may not hold in real contacts. The 25 electron barriers that were calculated at 0.6 eV or less, with 1.5 eV or more for holes, were 0.5 eV too low on average. About a fifth of the library was added after this comparison: most of its magnets, ordered alloys and semimetals, every crystal of over 24 atoms, and those with Pr, Nd or a noble gas. Eleven electron barriers with those metals, seven of them Cr's, were then 0.77 eV off, or 0.43 without Cr on BN, which was 2.2 eV too low. Three more were stopped unfinished.", "properties": {"electron barrier": {"bar": "missed, with an error in a change of substrate of 0.63 eV, against a bar of 0.40 and 1.31 for predicting no change", "least_change_taken_as_resolved": "0.65 eV"}, "hole barrier": {"bar": "missed, with an error in a change of substrate of 0.80 eV, against a bar of 0.40 and 1.71 for predicting no change", "least_change_taken_as_resolved": "0.8 eV"}}, "failed": {"a barrier's change between two metals on one substrate": "an error of 0.44 eV, against a bar of 0.40 and 0.38 for predicting no change", "work of separation": "an error in a change of 1.04 J/m², against a bar of 0.45 and 0.54 for predicting no change"}}, "known_limit": "Against measurements of liquid metals on crystals with a gap, this method's works of separation did worse than predicting no change. They are those of ideal, clean faces, and can be many times the measured ones, above all on diamond, SiC and nitrides.", "warnings": ["Nothing tests how far the two crystals would react in time, or whether this interface could be grown. Other faces, endings or oxygen contents can give very different values."], "substrate": {"formula": "LaBO3", "space_group": "Pnma", "lattice_lengths_A": [5.806, 5.108, 8.235], "face": "(101)", "cells_in_the_ending": 1, "outer_planes_before_relaxing": "O₂, LaB at 0.4 Å, LaO₂ at 0.9 Å, BO at 1.2 Å", "on_the_relaxed_bare_face": "each element's outermost atom lies at a depth of 0.0 Å for O, 0.3 Å for B and 0.5 Å for La", "hse06_gap_eV": 6.73, "r2scan_rvv10_gap_without_spin_orbit_coupling_eV": 5.33, "spin_orbit_coupling_included": true, "bare_ionisation_energy_eV": 6.79, "bare_electron_affinity_eV": 0.05}, "film": {"formula": "Zr2Ni", "space_group": "I4/mcm", "lattice_lengths_A": [6.451, 6.451, 5.235], "face": "(101)", "cells_in_the_ending": 1, "outer_planes_before_relaxing": "Zr, Ni at 0.3 Å, Zr at 0.7 Å, Zr at 2.0 Å", "on_the_relaxed_bare_face": "each element's outermost atom lies at a depth of 0.0 Å for Zr and 0.4 Å for Ni", "note": "The lattice lengths are the unstrained crystal's, and the bare levels the strained film's.", "bare_work_function_eV": 3.61}, "fit": "4 cells of Zr₂Ni(101) on 2 of LaBO₃(101), with [1-1-1] along [010], in 102.9 Å² and 232 atoms; the film is strained by −1.1% and −2.9% in the plane and +2.4% along its normal", "values": {"electron_barrier_eV": 1.84, "hole_barrier_eV": 4.89, "work_of_separation_J_per_m2": 1.33, "shortest_distance_across_A": 2.16, "interface_dipole_eV": 1.72}, "standard_errors": {}, "definitions": {"electron_barrier_eV": "The substrate's conduction edge less the Fermi level.", "hole_barrier_eV": "The Fermi level less the substrate's valence edge.", "work_of_separation_J_per_m2": "The energy to part the interface into two relaxed slabs, with the film still strained.", "shortest_distance_across_A": "The shortest distance between an atom of the substrate and one of the film.", "interface_dipole_eV": "How far joining raises the film's levels against the substrate's, from where a common vacuum level puts them."}, "search": ["the learned potential PET-MAD, with D3's dispersion, relaxed 32 placings, and has a work of separation of 1.56 J/m² for this one", "LaBO₃ ends, before relaxing and in one cell of its face, in O₂, LaB at 0.4 Å, LaO₂ at 0.9 Å, BO at 1.2 Å", "Zr₂Ni ends, before relaxing and in one cell of its face, in Zr, Ni at 0.3 Å, Zr at 0.7 Å, Zr at 2.0 Å"], "other_endings": [], "bonding": "shortest distance across 2.16 Å (Zr–O, the film's atom first); contacts within 1.17 times their covalent radii and 0.7 Å of both atoms' shortest: Zr–O 8.7 per nm² at 2.16–2.73 Å, Zr–B 1.9 per nm² at 2.74 Å, Ni–La 2.9 per nm² at 2.88–3.17 Å", "structure": {"cell_A": [[5.108, 0.0, 0.0], [0.0, 20.153, 0.0], [0.0, 0.0, 44.8]], "symbols": "O O La B O O La O B O O B O La O O B La O O O O La B O O La O B O O B O La O O B La O O O O La B O O La O B O O B O La O O B La O O O O La B O O La O B O O B O La O O B La O O O O La B O O La O B O O B O La O O B La O O O O La B O O La O B O O B O La O O B La O O O O La B O O La O B O O B O La O O B La O O O O La B O O La O B O O B O La O O B La O O Zr Ni Zr Zr Ni Zr Zr Ni Zr Zr Ni Zr Zr Ni Zr Zr Ni Zr Zr Ni Zr Zr Ni Zr Zr Ni Zr Zr Ni Zr Zr Ni Zr Zr Ni Zr Zr Ni Zr Zr Ni Zr Zr Ni Zr Zr Ni Zr Zr Ni Zr Zr Ni Zr Zr Ni Zr Zr Ni Zr Zr Ni Zr Zr Ni Zr Zr Ni Zr Zr Ni Zr", "substrate_atoms": 160, "positions_from_the_learned_potential_A": [[5.05, 9.9, 7.01], [2.61, 9.91, 7.02], [1.27, 1.94, 7.48], [3.83, 0.33, 7.36], [0.1, 4.09, 7.82], [2.45, 4.07, 7.84], [1.28, 8.26, 8.13], [3.84, 1.51, 8.11], [1.27, 4.73, 8.08], [3.83, 7.54, 8.68], [1.28, 5.94, 8.75], [3.83, 8.57, 9.59], [1.28, 1.77, 9.77], [3.83, 5.21, 9.51], [5.02, 9.14, 9.99], [2.65, 9.14, 9.99], [1.28, 2.99, 10.44], [3.83, 1.37, 10.53], [0.09, 3.54, 10.83], [2.46, 3.53, 10.85], [5.02, 6.49, 11.66], [2.64, 6.49, 11.66], [1.28, 8.62, 12.02], [3.83, 7.04, 12.09], [0.09, 0.85, 12.51], [2.46, 0.85, 12.51], [1.28, 4.75, 12.81], [3.83, 8.2, 12.81], [1.28, 1.44, 12.89], [3.83, 4.14, 13.5], [1.28, 2.51, 13.75], [3.83, 5.21, 14.36], [1.28, 8.52, 14.44], [3.83, 1.9, 14.44], [5.02, 5.8, 14.74], [2.64, 5.8, 14.74], [1.28, 9.69, 15.15], [3.83, 8.07, 15.24], [0.09, 0.17, 15.58], [2.46, 0.17, 15.58], [5.02, 3.14, 16.42], [2.64, 3.14, 16.42], [1.28, 5.31, 16.75], [3.83, 3.69, 16.84], [0.09, 7.59, 17.25], [2.46, 7.59, 17.25], [1.28, 1.41, 17.55], [3.83, 4.86, 17.56], [1.28, 8.17, 17.63], [3.83, 0.8, 18.25], [1.28, 9.24, 18.49], [3.83, 1.87, 19.1], [1.28, 5.18, 19.18], [3.83, 8.63, 19.19], [5.02, 2.45, 19.49], [2.64, 2.45, 19.49], [1.28, 6.32, 19.93], [3.79, 4.72, 19.92], [0.1, 6.87, 20.4], [2.46, 6.88, 20.35], [5.07, 9.85, 21.07], [2.71, 9.87, 21.27], [1.22, 1.93, 21.44], [3.73, 0.33, 21.6], [5.09, 4.24, 22.03], [2.36, 4.27, 22.02], [1.27, 8.15, 22.27], [3.68, 1.53, 22.24], [1.16, 4.82, 22.42], [3.61, 7.51, 23.16], [1.15, 5.86, 23.31], [3.81, 8.59, 23.99], [1.11, 2.06, 23.88], [3.72, 5.3, 23.78], [5.03, 9.22, 23.97], [2.75, 9.18, 24.65], [1.04, 3.07, 24.78], [3.45, 1.4, 24.68], [4.94, 3.51, 25.28], [2.24, 3.59, 25.29], [5.05, 19.98, 7.01], [2.61, 19.98, 7.02], [1.27, 12.01, 7.48], [3.83, 10.41, 7.36], [0.1, 14.17, 7.82], [2.45, 14.15, 7.84], [1.28, 18.33, 8.13], [3.84, 11.59, 8.11], [1.27, 14.81, 8.08], [3.83, 17.62, 8.68], [1.28, 16.02, 8.75], [3.83, 18.64, 9.59], [1.28, 11.85, 9.77], [3.83, 15.29, 9.51], [5.02, 19.22, 9.99], [2.65, 19.22, 9.99], [1.28, 13.06, 10.44], [3.83, 11.45, 10.53], [0.09, 13.61, 10.83], [2.46, 13.61, 10.85], [5.02, 16.57, 11.66], [2.64, 16.57, 11.66], [1.28, 18.7, 12.02], [3.83, 17.11, 12.09], [0.09, 10.93, 12.51], [2.46, 10.93, 12.51], [1.28, 14.83, 12.81], [3.83, 18.28, 12.81], [1.28, 11.51, 12.89], [3.83, 14.22, 13.5], [1.28, 12.58, 13.75], [3.83, 15.29, 14.36], [1.28, 18.6, 14.44], [3.83, 11.97, 14.44], [5.02, 15.87, 14.74], [2.64, 15.87, 14.74], [1.28, 19.77, 15.15], [3.83, 18.15, 15.24], [0.09, 10.25, 15.58], [2.46, 10.25, 15.58], [5.02, 13.21, 16.42], [2.64, 13.21, 16.42], [1.28, 15.38, 16.75], [3.83, 13.77, 16.84], [0.09, 17.66, 17.25], [2.46, 17.66, 17.25], [1.28, 11.48, 17.55], [3.83, 14.94, 17.56], [1.28, 18.24, 17.63], [3.83, 10.88, 18.25], [1.28, 19.31, 18.49], [3.83, 11.94, 19.1], [1.28, 15.25, 19.18], [3.83, 18.7, 19.19], [5.02, 12.53, 19.49], [2.64, 12.53, 19.49], [1.28, 16.4, 19.94], [3.87, 14.81, 19.98], [0.09, 16.97, 20.34], [2.45, 16.93, 20.43], [4.95, 19.9, 21.33], [2.59, 19.92, 21.08], [1.35, 12.09, 21.44], [3.93, 10.44, 21.54], [0.18, 14.42, 22.06], [2.55, 14.29, 22.16], [1.29, 18.18, 22.32], [4.0, 11.65, 22.18], [1.37, 14.9, 22.53], [4.04, 17.59, 23.29], [1.41, 15.93, 23.45], [3.81, 18.73, 24.02], [1.57, 11.82, 23.94], [3.92, 15.36, 24.04], [4.85, 19.35, 24.71], [2.62, 19.4, 23.91], [1.56, 12.92, 24.73], [4.21, 11.37, 24.55], [0.39, 13.61, 24.95], [2.72, 13.41, 25.34], [2.39, 11.17, 37.79], [3.64, 15.57, 37.44], [4.86, 13.17, 37.16], [2.23, 13.84, 35.81], [3.51, 11.52, 35.48], [4.82, 15.82, 35.14], [4.84, 13.17, 33.76], [2.29, 12.46, 33.37], [2.33, 15.15, 33.04], [4.89, 15.78, 31.66], [1.06, 13.44, 31.29], [3.61, 12.73, 30.93], [2.43, 15.13, 29.53], [5.0, 14.39, 29.19], [1.08, 12.05, 28.86], [3.53, 12.92, 27.49], [3.81, 15.62, 27.22], [1.11, 14.68, 26.79], [3.67, 6.14, 37.79], [4.92, 10.53, 37.44], [1.03, 8.13, 37.16], [3.51, 8.8, 35.81], [4.79, 6.48, 35.48], [0.99, 10.78, 35.14], [1.01, 8.13, 33.76], [3.57, 7.42, 33.37], [3.61, 10.11, 33.04], [1.01, 10.76, 31.64], [2.31, 8.41, 31.31], [4.86, 7.7, 30.95], [3.55, 10.07, 29.49], [1.0, 9.34, 29.19], [2.31, 7.04, 28.89], [4.71, 7.67, 27.46], [4.7, 10.46, 27.24], [2.09, 9.52, 26.68], [4.95, 1.1, 37.79], [1.09, 5.49, 37.44], [2.31, 3.09, 37.16], [4.79, 3.76, 35.81], [0.96, 1.44, 35.48], [2.27, 5.74, 35.14], [2.29, 3.09, 33.76], [4.84, 2.38, 33.37], [4.88, 5.07, 33.04], [2.29, 5.72, 31.66], [3.62, 3.36, 31.31], [1.07, 2.65, 30.94], [4.9, 5.05, 29.55], [2.36, 4.29, 29.23], [3.7, 1.95, 28.89], [1.02, 2.7, 27.41], [1.04, 5.53, 27.29], [3.56, 4.46, 26.94], [1.12, 16.21, 37.79], [2.37, 0.46, 37.44], [3.59, 18.21, 37.16], [0.96, 18.88, 35.81], [2.24, 16.55, 35.48], [3.55, 0.7, 35.14], [3.56, 18.21, 33.76], [1.01, 17.5, 33.37], [1.05, 0.03, 33.04], [3.59, 0.67, 31.67], [4.94, 18.48, 31.32], [2.41, 17.77, 30.95], [1.15, 0.01, 29.56], [3.76, 19.4, 29.22], [5.1, 17.11, 28.91], [2.5, 17.78, 27.52], [2.49, 0.32, 27.27], [0.04, 19.61, 26.78]], "relaxed_positions_A": [[5.05, 9.9, 7.01], [2.61, 9.91, 7.02], [1.27, 1.94, 7.48], [3.83, 0.33, 7.36], [0.1, 4.09, 7.82], [2.45, 4.07, 7.84], [1.28, 8.26, 8.13], [3.84, 1.51, 8.11], [1.27, 4.73, 8.08], [3.83, 7.54, 8.68], [1.28, 5.94, 8.75], [3.83, 8.57, 9.59], [1.28, 1.77, 9.77], [3.83, 5.21, 9.51], [5.02, 9.14, 9.99], [2.65, 9.14, 9.99], [1.28, 2.99, 10.44], [3.83, 1.37, 10.53], [0.09, 3.54, 10.83], [2.46, 3.53, 10.85], [5.02, 6.49, 11.66], [2.64, 6.49, 11.66], [1.28, 8.62, 12.02], [3.83, 7.04, 12.09], [0.09, 0.85, 12.51], [2.46, 0.85, 12.51], [1.28, 4.75, 12.81], [3.83, 8.2, 12.81], [1.28, 1.44, 12.89], [3.83, 4.14, 13.5], [1.28, 2.51, 13.75], [3.83, 5.21, 14.36], [1.28, 8.52, 14.44], [3.83, 1.9, 14.44], [5.02, 5.8, 14.74], [2.64, 5.8, 14.74], [1.28, 9.69, 15.15], [3.83, 8.07, 15.24], [0.09, 0.17, 15.58], [2.46, 0.17, 15.58], [5.02, 3.14, 16.42], [2.64, 3.14, 16.42], [1.28, 5.31, 16.75], [3.83, 3.69, 16.84], [0.09, 7.59, 17.25], [2.46, 7.59, 17.25], [1.28, 1.41, 17.55], [3.83, 4.86, 17.56], [1.28, 8.17, 17.63], [3.83, 0.8, 18.25], [1.28, 9.24, 18.49], [3.83, 1.87, 19.1], [1.28, 5.18, 19.18], [3.83, 8.63, 19.19], [5.02, 2.45, 19.49], [2.64, 2.45, 19.49], [1.27, 6.33, 19.92], [3.79, 4.71, 19.97], [0.09, 6.87, 20.37], [2.46, 6.89, 20.33], [5.07, 9.84, 21.06], [2.7, 9.85, 21.27], [1.22, 1.91, 21.48], [3.74, 0.32, 21.58], [5.1, 4.21, 22.0], [2.37, 4.25, 21.99], [1.26, 8.14, 22.35], [3.7, 1.52, 22.23], [1.18, 4.79, 22.38], [3.62, 7.5, 23.16], [1.16, 5.85, 23.26], [3.79, 8.6, 23.98], [1.13, 2.08, 23.86], [3.73, 5.28, 23.8], [5.0, 9.24, 23.96], [2.71, 9.18, 24.6], [1.07, 3.08, 24.79], [3.49, 1.41, 24.7], [4.96, 3.49, 25.3], [2.27, 3.61, 25.27], [5.05, 19.98, 7.01], [2.61, 19.98, 7.02], [1.27, 12.01, 7.48], [3.83, 10.41, 7.36], [0.1, 14.17, 7.82], [2.45, 14.15, 7.84], [1.28, 18.33, 8.13], [3.84, 11.59, 8.11], [1.27, 14.81, 8.08], [3.83, 17.62, 8.68], [1.28, 16.02, 8.75], [3.83, 18.64, 9.59], [1.28, 11.85, 9.77], [3.83, 15.29, 9.51], [5.02, 19.22, 9.99], [2.65, 19.22, 9.99], [1.28, 13.06, 10.44], [3.83, 11.45, 10.53], [0.09, 13.61, 10.83], [2.46, 13.61, 10.85], [5.02, 16.57, 11.66], [2.64, 16.57, 11.66], [1.28, 18.7, 12.02], [3.83, 17.11, 12.09], [0.09, 10.93, 12.51], [2.46, 10.93, 12.51], [1.28, 14.83, 12.81], [3.83, 18.28, 12.81], [1.28, 11.51, 12.89], [3.83, 14.22, 13.5], [1.28, 12.58, 13.75], [3.83, 15.29, 14.36], [1.28, 18.6, 14.44], [3.83, 11.97, 14.44], [5.02, 15.87, 14.74], [2.64, 15.87, 14.74], [1.28, 19.77, 15.15], [3.83, 18.15, 15.24], [0.09, 10.25, 15.58], [2.46, 10.25, 15.58], [5.02, 13.21, 16.42], [2.64, 13.21, 16.42], [1.28, 15.38, 16.75], [3.83, 13.77, 16.84], [0.09, 17.66, 17.25], [2.46, 17.66, 17.25], [1.28, 11.48, 17.55], [3.83, 14.94, 17.56], [1.28, 18.24, 17.63], [3.83, 10.88, 18.25], [1.28, 19.31, 18.49], [3.83, 11.94, 19.1], [1.28, 15.25, 19.18], [3.83, 18.7, 19.19], [5.02, 12.53, 19.49], [2.64, 12.53, 19.49], [1.28, 16.4, 19.93], [3.86, 14.81, 20.03], [0.08, 16.97, 20.32], [2.46, 16.94, 20.4], [4.96, 19.89, 21.29], [2.6, 19.91, 21.05], [1.34, 12.05, 21.47], [3.92, 10.41, 21.55], [0.17, 14.37, 22.02], [2.54, 14.27, 22.12], [1.28, 18.19, 22.38], [3.99, 11.63, 22.18], [1.36, 14.88, 22.48], [4.0, 17.58, 23.24], [1.39, 15.93, 23.38], [3.82, 18.75, 23.96], [1.53, 11.81, 23.92], [3.91, 15.36, 24.06], [4.9, 19.33, 24.61], [2.64, 19.42, 23.86], [1.53, 12.93, 24.7], [4.17, 11.38, 24.6], [0.36, 13.62, 24.92], [2.68, 13.42, 25.29], [2.4, 11.19, 37.82], [3.65, 15.59, 37.46], [4.87, 13.18, 37.19], [2.24, 13.85, 35.84], [3.52, 11.53, 35.51], [4.83, 15.83, 35.16], [4.85, 13.18, 33.78], [2.3, 12.47, 33.4], [2.34, 15.16, 33.06], [4.89, 15.8, 31.69], [1.07, 13.45, 31.32], [3.63, 12.74, 30.95], [2.41, 15.12, 29.58], [4.98, 14.41, 29.2], [1.08, 12.06, 28.89], [3.53, 12.89, 27.56], [3.79, 15.56, 27.22], [1.15, 14.65, 26.79], [3.68, 6.15, 37.82], [4.93, 10.55, 37.46], [1.04, 8.15, 37.19], [3.52, 8.82, 35.84], [4.8, 6.49, 35.51], [1.0, 10.79, 35.16], [1.02, 8.15, 33.78], [3.58, 7.43, 33.4], [3.62, 10.12, 33.06], [1.01, 10.76, 31.67], [2.32, 8.43, 31.32], [4.88, 7.7, 30.98], [3.54, 10.06, 29.53], [1.01, 9.34, 29.2], [2.3, 7.0, 28.92], [4.71, 7.64, 27.57], [4.7, 10.43, 27.26], [2.04, 9.47, 26.69], [4.95, 1.11, 37.82], [1.1, 5.51, 37.46], [2.32, 3.11, 37.19], [4.8, 3.78, 35.84], [0.97, 1.45, 35.51], [2.28, 5.76, 35.16], [2.3, 3.11, 33.78], [4.85, 2.4, 33.4], [4.89, 5.09, 33.06], [2.28, 5.72, 31.69], [3.63, 3.37, 31.34], [1.1, 2.63, 30.97], [4.89, 5.03, 29.6], [2.36, 4.29, 29.23], [3.7, 1.95, 28.95], [1.05, 2.63, 27.5], [1.06, 5.46, 27.28], [3.61, 4.45, 26.93], [1.12, 16.23, 37.82], [2.38, 0.47, 37.46], [3.6, 18.22, 37.19], [0.96, 18.89, 35.84], [2.24, 16.57, 35.51], [3.56, 0.72, 35.16], [3.57, 18.22, 33.78], [1.02, 17.51, 33.4], [1.06, 0.05, 33.06], [3.6, 0.67, 31.7], [4.96, 18.49, 31.34], [2.44, 17.78, 30.99], [1.14, -0.01, 29.6], [3.77, 19.39, 29.23], [5.11, 17.1, 28.92], [2.53, 17.76, 27.56], [2.55, 0.31, 27.26], [0.14, 19.57, 26.72]], "largest_force_eV_per_A": 0.05}, "run_times": ["structure search with the learned potential PET-MAD and D3 (232 atoms): 841 s on 16 vCPUs (AMD EPYC).", "r²SCAN+rVV10 potentials and edges of a bulk crystal in our DFT code (20 atoms): 9 s on 16 vCPUs (AMD EPYC).", "HSE06 band edges of a bulk crystal in our DFT code (20 atoms): 14 s on 16 vCPUs (AMD EPYC).", "r²SCAN+rVV10 relaxation of a slab in our DFT code, 4 runs (72 to 232 atoms): 211 to 4,166 s each on 16 vCPUs (Intel Xeon).", "r²SCAN+rVV10 single point of a slab in our DFT code (232 atoms): 281 s on 60 vCPUs (Intel Xeon).", "r²SCAN+rVV10 single point of a slab in our DFT code, 2 runs (72 to 160 atoms): 79 to 342 s each on 16 vCPUs (Intel Xeon)."]}